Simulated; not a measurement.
{"series": "Wet etching by F⁻, with 3 further water molecules: Si(OH)₃ bound to a substituted Si", "what_changes": "the group that leaves", "about": "These values are gathered from the members' own records, and the series may have further members that aren't given here. A pair of members is compared in the methods that have both. The methods disagree on it if two put it in opposite orders, each by more than any stated margin, and it's otherwise too close to tell if one is within that margin. Signs are counted likewise. A percentage is null where the mean size is within the margin. Agreement between methods doesn't show that they're right.", "quantities": [{"quantity": "the free-energy barrier at 25 °C, in kJ/mol, as the largest rise from the separate reactants, their complex or an intermediate", "methods_and_checks": ["Each cluster is a free molecule, whose name gives the bond that breaks after a dash, or as atoms 1 and 2 of its SMILES, and one step's rate isn't a film's etch rate. The functionals' values are def2-TZVPD single points by PySCF 2.15.1, in SMD water unless another continuum is named, on B3LYP-D4's structures, which a learned potential proposed, and with B3LYP-D4's vibrations. Any CCSD(T) is Psi4 1.11's DLPNO, with MP2's correction to the basis limit and ωB97M-V's solvation. The separate reactants are the cluster alone, and the etchant with its waters, each at 1 mol/L but for water, which is pure. Every method's barrier is along the path whose top is the lowest found by ωB97M-V, though it may start from a minimum beside that path, and every method's highest free energy is on that same path, which needn't be the lowest by the other methods. These calculations missed their check against measurements. ωB97M-V's barriers are 13 kJ/mol (17%) off on average for molecules in water, and order 49 of 53 clearly different pairs rightly, but its differences are about as far off as the measured ones are large. Against films' etch rates it's 27 kJ/mol (30%) off for Si, Ge and their compounds, and 44 (54%) too low for metals' oxides. It orders only 24 of 35 clear pairs of films rightly, and wrongly makes nitride faster than silica in dilute HF, and Ge slower than Si in H₂O₂."], "members": [{"member": "Si(OH)₃–SiH₃", "note": "Associative.", "ωB97M-V": 46.8, "PBE0-D3(BJ)": 51.3, "r²SCAN-D4": 46.4, "LC-ωPBE-D3(BJ)": 71.0, "CCSD(T)": 55.3, "ωB97M-V in C-PCM": 39.3}, {"member": "Si(OH)₃–SiH₂OH", "note": "Associative.", "ωB97M-V": 55.2, "PBE0-D3(BJ)": 61.7, "r²SCAN-D4": 60.1, "LC-ωPBE-D3(BJ)": 81.5, "CCSD(T)": 62.9, "ωB97M-V in C-PCM": 44.9}, {"member": "Si(OH)₃–Si(OH)₃", "note": "Associative.", "ωB97M-V": 61.9, "PBE0-D3(BJ)": 77.6, "r²SCAN-D4": 77.0, "LC-ωPBE-D3(BJ)": 92.3, "ωB97M-V in C-PCM": 57.7}, {"member": "Si(OH)₃–SiH₂F", "note": "Associative.", "ωB97M-V": 43.9, "PBE0-D3(BJ)": 51.8, "r²SCAN-D4": 50.1, "LC-ωPBE-D3(BJ)": 70.4, "CCSD(T)": 52.1, "ωB97M-V in C-PCM": 37.5}, {"member": "Si(OH)₃–SiF₃", "note": "Associative.", "ωB97M-V": 22.7, "PBE0-D3(BJ)": 29.4, "r²SCAN-D4": 25.5, "LC-ωPBE-D3(BJ)": 32.9, "ωB97M-V in C-PCM": 22.0}, {"member": "Si(OH)₃–SiH₂CH₃", "note": "Associative.", "ωB97M-V": 73.9, "PBE0-D3(BJ)": 78.0, "r²SCAN-D4": 72.6, "LC-ωPBE-D3(BJ)": 99.3, "CCSD(T)": 80.1, "ωB97M-V in C-PCM": 64.6}, {"member": "Si(OH)₃–SiH₂BH₃⁻", "note": "Associative. Its record lists a doubt.", "ωB97M-V": 114.2, "PBE0-D3(BJ)": 112.9, "r²SCAN-D4": 105.6, "LC-ωPBE-D3(BJ)": 135.7, "CCSD(T)": 117.1, "ωB97M-V in C-PCM": 107.3}, {"member": "Si(OH)₃–SiH₂PH₂", "note": "Associative.", "ωB97M-V": 40.4, "PBE0-D3(BJ)": 49.0, "r²SCAN-D4": 45.2, "LC-ωPBE-D3(BJ)": 67.5, "CCSD(T)": 43.1, "ωB97M-V in C-PCM": 33.3}], "agreement": {"margin": 4.0, "all methods": {"on_each_member's_sign": {"agree": 8, "disagree": 0}, "on_each_pair's_order": {"agree": 24, "disagree": 1, "too_close_to_tell": 3}}, "PBE0-D3(BJ) against ωB97M-V": {"on_each_member's_sign": {"agree": 8, "disagree": 0}, "on_each_pair's_order": {"agree": 24, "disagree": 0, "too_close_to_tell": 4}, "mean_difference": 6.59, "mean_absolute_difference_as_percent_of_the_mean_size": 12.0, "mean_absolute_difference_in_changes_between_members_as_percent_of_their_mean_size": 17.5}, "r²SCAN-D4 against ωB97M-V": {"on_each_member's_sign": {"agree": 8, "disagree": 0}, "on_each_pair's_order": {"agree": 24, "disagree": 1, "too_close_to_tell": 3}, "mean_difference": 2.94, "mean_absolute_difference_as_percent_of_the_mean_size": 9.6, "mean_absolute_difference_in_changes_between_members_as_percent_of_their_mean_size": 25.4}, "LC-ωPBE-D3(BJ) against ωB97M-V": {"on_each_member's_sign": {"agree": 8, "disagree": 0}, "on_each_pair's_order": {"agree": 25, "disagree": 0, "too_close_to_tell": 3}, "mean_difference": 23.9, "mean_absolute_difference_as_percent_of_the_mean_size": 41.7, "mean_absolute_difference_in_changes_between_members_as_percent_of_their_mean_size": 20.4}, "ωB97M-V in C-PCM against ωB97M-V": {"on_each_member's_sign": {"agree": 8, "disagree": 0}, "on_each_pair's_order": {"agree": 26, "disagree": 0, "too_close_to_tell": 2}, "mean_difference": -6.55, "mean_absolute_difference_as_percent_of_the_mean_size": 11.4, "mean_absolute_difference_in_changes_between_members_as_percent_of_their_mean_size": 11.1}, "CCSD(T) against ωB97M-V": {"on_each_member's_sign": {"agree": 6, "disagree": 0}, "on_each_pair's_order": {"agree": 13, "disagree": 0, "too_close_to_tell": 2}, "mean_difference": 6.03, "mean_absolute_difference_as_percent_of_the_mean_size": 9.7, "mean_absolute_difference_in_changes_between_members_as_percent_of_their_mean_size": 9.9}}}, {"quantity": "the path's highest free energy above the separate reactants at 25 °C, in kJ/mol", "methods_and_checks": ["Each cluster is a free molecule, whose name gives the bond that breaks after a dash, or as atoms 1 and 2 of its SMILES, and one step's rate isn't a film's etch rate. The functionals' values are def2-TZVPD single points by PySCF 2.15.1, in SMD water unless another continuum is named, on B3LYP-D4's structures, which a learned potential proposed, and with B3LYP-D4's vibrations. Any CCSD(T) is Psi4 1.11's DLPNO, with MP2's correction to the basis limit and ωB97M-V's solvation. The separate reactants are the cluster alone, and the etchant with its waters, each at 1 mol/L but for water, which is pure. Every method's barrier is along the path whose top is the lowest found by ωB97M-V, though it may start from a minimum beside that path, and every method's highest free energy is on that same path, which needn't be the lowest by the other methods. These calculations missed their check against measurements. ωB97M-V's barriers are 13 kJ/mol (17%) off on average for molecules in water, and order 49 of 53 clearly different pairs rightly, but its differences are about as far off as the measured ones are large. Against films' etch rates it's 27 kJ/mol (30%) off for Si, Ge and their compounds, and 44 (54%) too low for metals' oxides. It orders only 24 of 35 clear pairs of films rightly, and wrongly makes nitride faster than silica in dilute HF, and Ge slower than Si in H₂O₂."], "members": [{"member": "Si(OH)₃–SiH₃", "ωB97M-V": 46.8, "PBE0-D3(BJ)": 51.3, "r²SCAN-D4": 46.4, "LC-ωPBE-D3(BJ)": 71.0, "CCSD(T)": 55.3, "ωB97M-V in C-PCM": 39.3}, {"member": "Si(OH)₃–SiH₂OH", "ωB97M-V": 55.2, "PBE0-D3(BJ)": 61.7, "r²SCAN-D4": 56.2, "LC-ωPBE-D3(BJ)": 81.5, "CCSD(T)": 62.9, "ωB97M-V in C-PCM": 44.9}, {"member": "Si(OH)₃–Si(OH)₃", "ωB97M-V": 61.9, "PBE0-D3(BJ)": 71.2, "r²SCAN-D4": 65.0, "LC-ωPBE-D3(BJ)": 92.3, "ωB97M-V in C-PCM": 52.0}, {"member": "Si(OH)₃–SiH₂F", "ωB97M-V": 43.9, "PBE0-D3(BJ)": 51.8, "r²SCAN-D4": 50.1, "LC-ωPBE-D3(BJ)": 70.4, "CCSD(T)": 52.1, "ωB97M-V in C-PCM": 37.5}, {"member": "Si(OH)₃–SiF₃", "ωB97M-V": 22.7, "PBE0-D3(BJ)": 28.3, "r²SCAN-D4": 20.1, "LC-ωPBE-D3(BJ)": 32.9, "ωB97M-V in C-PCM": 16.9}, {"member": "Si(OH)₃–SiH₂CH₃", "ωB97M-V": 73.9, "PBE0-D3(BJ)": 78.0, "r²SCAN-D4": 72.6, "LC-ωPBE-D3(BJ)": 99.3, "CCSD(T)": 80.1, "ωB97M-V in C-PCM": 64.6}, {"member": "Si(OH)₃–SiH₂BH₃⁻", "ωB97M-V": 114.2, "PBE0-D3(BJ)": 112.9, "r²SCAN-D4": 105.6, "LC-ωPBE-D3(BJ)": 135.7, "CCSD(T)": 117.1, "ωB97M-V in C-PCM": 107.3}, {"member": "Si(OH)₃–SiH₂PH₂", "ωB97M-V": 40.4, "PBE0-D3(BJ)": 49.0, "r²SCAN-D4": 45.2, "LC-ωPBE-D3(BJ)": 67.5, "CCSD(T)": 43.1, "ωB97M-V in C-PCM": 33.3}], "agreement": {"margin": 4.0, "all methods": {"on_each_member's_sign": {"agree": 8, "disagree": 0}, "on_each_pair's_order": {"agree": 25, "disagree": 0, "too_close_to_tell": 3}}, "PBE0-D3(BJ) against ωB97M-V": {"on_each_member's_sign": {"agree": 8, "disagree": 0}, "on_each_pair's_order": {"agree": 25, "disagree": 0, "too_close_to_tell": 3}, "mean_difference": 5.65, "mean_absolute_difference_as_percent_of_the_mean_size": 10.4, "mean_absolute_difference_in_changes_between_members_as_percent_of_their_mean_size": 12.4}, "r²SCAN-D4 against ωB97M-V": {"on_each_member's_sign": {"agree": 8, "disagree": 0}, "on_each_pair's_order": {"agree": 25, "disagree": 0, "too_close_to_tell": 3}, "mean_difference": 0.275, "mean_absolute_difference_as_percent_of_the_mean_size": 6.1, "mean_absolute_difference_in_changes_between_members_as_percent_of_their_mean_size": 17.8}, "LC-ωPBE-D3(BJ) against ωB97M-V": {"on_each_member's_sign": {"agree": 8, "disagree": 0}, "on_each_pair's_order": {"agree": 25, "disagree": 0, "too_close_to_tell": 3}, "mean_difference": 23.9, "mean_absolute_difference_as_percent_of_the_mean_size": 41.7, "mean_absolute_difference_in_changes_between_members_as_percent_of_their_mean_size": 20.4}, "ωB97M-V in C-PCM against ωB97M-V": {"on_each_member's_sign": {"agree": 8, "disagree": 0}, "on_each_pair's_order": {"agree": 26, "disagree": 0, "too_close_to_tell": 2}, "mean_difference": -7.9, "mean_absolute_difference_as_percent_of_the_mean_size": 13.8, "mean_absolute_difference_in_changes_between_members_as_percent_of_their_mean_size": 6.5}, "CCSD(T) against ωB97M-V": {"on_each_member's_sign": {"agree": 6, "disagree": 0}, "on_each_pair's_order": {"agree": 13, "disagree": 0, "too_close_to_tell": 2}, "mean_difference": 6.03, "mean_absolute_difference_as_percent_of_the_mean_size": 9.7, "mean_absolute_difference_in_changes_between_members_as_percent_of_their_mean_size": 9.9}}}]}